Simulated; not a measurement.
{"reaction": "RhH(CO)4 + HI → RhI(CO)4 + H2", "what": "Protolysis in the gas: the I of HI takes the place of H on Rh, and that leaves with its H.", "about": "One reaction of two uncharged molecules in the gas. The first is a precursor for atomic layer or chemical vapour deposition, a fragment of one or the product of its earlier exchanges, and the other a co-reactant, etchant, by-product or radical that it may meet. Such reactions run where doses overlap, and are only analogues of those on a surface. The reaction was listed by rule, so the same pair may react faster in another way, and its molecules may never have been made. Each is taken as a monomer, though some, such as BH3 and many of Al's, dimerise. Formulas show which atoms are joined, and no multiple bonds.", "method": {"program": "PySCF 2.15.1, in Gaussian basis sets with density fitting. Elements beyond Kr have scalar-relativistic core potentials, and lighter ones no relativity.", "search": "The learned potential OrbMol-v2 searched each molecule's shapes, conformers and spins. It sought the path from random guesses with the bonds half made, and by drawing the free molecules together, and followed each saddle down on both sides. Isomers of one complex are taken to interconvert freely.", "structures": "The lowest few forms of each molecule and the lowest path's saddles were relaxed in ωB97X-D3(BJ), in def2-TZVP with def2-SVP on C and H. So were that path's intermediates, and the reactants' complex and the deepest one where the potential binds them by over 34 kJ/mol, in one whole spin. That functional also gave the harmonic vibrations (by finite differences), the dipoles, the Mayer bond orders and the Hirshfeld charges, whose free atoms are spherical, spin-restricted Hartree–Fock ones.", "energies": "Single points on those structures in def2-TZVPD, with no counterpoise correction. ωB97M-V is the main method, and each molecule has the spin that is lowest in it. Open shells are unrestricted, and so is a singlet saddle, pair's complex or molecule with a partly filled d shell, where ωB97X-D3(BJ) finds that lower. Those states were tested for stability only in that functional, from which the others start. The d⁰ molecules of Cr, Ru and Os were tested too, unless a doubt says otherwise, but are taken as open shells only where all four functionals prefer that by 8 kJ/mol or more, since exact exchange favours it. Other singlet molecules are restricted and untested. r²SCAN has no exact exchange, and usually puts barriers too low. Spin–orbit coupling is left out, but for the levels of free O, OH and halogen atoms, which are from separate first-order PBE0 runs in our DFT code.", "CCSD(T)": "On restricted Hartree–Fock orbitals with a frozen core, in def2-TZVPP, plus MP2's change on going to def2-QZVPP. It isn't extrapolated to a complete basis. Transition metals' outer s and p shells, and the d shells of Ga to Br and In to I, are correlated in these valence bases with no counterpoise correction, which overbinds their saddles and complexes (by up to 26 kJ/mol, or 39%, in a few tests in MP2).", "thermal_terms": "Ideal gases at 1 bar, of rigid rotors with unscaled harmonic vibrations, each in one conformer. The entropy of modes under about 100 cm⁻¹ is damped by Grimme's formula. All the methods share these terms.", "rates": "Transition-state theory from the free reactants over each saddle, with Eckart's tunnelling. That is in series with their meeting, as hard spheres 5 Å across, and with the products' parting, by detailed balance with such a meeting (or for a single product, with its falling apart at kT/h). They're forward rates, in the limit of high pressure, with any complex in a steady state. An error of 10 kJ/mol changes one eightfold at 300 °C. The shared entropies' error can be tenfold too, and isn't in the spread."}, "known_errors": ["Against measurements on small molecules, ωB97M-V missed three of our five marks. Its reaction enthalpies are off by 7 kJ/mol on average (8%) in 27 cases with no transition metal, which passed, and by 20 (24%) in 14 with one, which missed. Its 16 rates of abstraction are off threefold on average, which passed. Its 12 other rates are off twentyfold, and their changes between like cases by 106%, which missed. The worst are its only two of transition metals: Ti(NMe2)4 with NH3 is ten million times too slow, for no known reason, and Fe(CO)4 with H2, which changes spin, 20,000 times too fast. Its 20 activation energies are off by 7 kJ/mol (42%), which missed. In that order CCSD(T), which lacks that Ti case, is off by 6%, 16%, elevenfold, eightfold and 21%. Four more cases have no calculated rate. Nearly all the rates are of silanes and germanes, and none is of Mo, W, Ru, Rh or Ir, nor of an exchange between centres, a silylation, an addition to an oxo or a transfer of O.", "In 47 random cases with a rate, most of them small, a separate search from other random starts gave one over ten times higher in 1 (2%), by 300,000 times, and over ten times lower in 2.", "DFT refines only the potential's lowest saddle for a stage, unless that fails. "], "molecules": {"RhH(CO)4": {"spin": "singlet", "reacting_bonds": ["Rh–H 1.58 Å, order 0.78"], "charges_e": ["Rh +0.16"], "dipole_D": 0.74, "symmetry_number": 3}, "HI": {"spin": "singlet", "reacting_bonds": ["H–I 1.61 Å, order 0.99"], "dipole_D": 0.51, "symmetry_number": 1}, "RhI(CO)4": {"spin": "singlet", "reacting_bonds": ["Rh–I 2.66 Å, order 0.89"], "charges_e": ["Rh +0.19"], "dipole_D": 3.51, "symmetry_number": 3}, "H2": {"spin": "singlet", "reacting_bonds": ["H–H 0.76 Å, order 1.00"], "dipole_D": 0.0, "symmetry_number": 2}}, "reaction_enthalpy_at_298_K_kJ_mol": {"ωB97M-V": -36.2, "PW6B95-D3(BJ)": -44.9, "PBE0-D3(BJ)": -37.6, "r²SCAN-D4": -37.1, "CCSD(T)": -41.3, "range": "8.7 kJ/mol, 22% of their mean size", "signs": "agree"}, "of_which_zero_point_kJ_mol": -6.9, "reaction_entropy_at_298_K_J_mol_K": -27.9, "ωB97M-V_reaction_free_energy_at_1_bar_kJ_mol": {"100 °C": -25.5, "200 °C": -22.5, "300 °C": -19.8, "400 °C": -17.1}, "paths": [{"whole_spin": "singlet", "tries": 192, "path": "The lowest found. A lower one may exist.", "stages": [{"saddle_between": "the reactants' complex and the products' complex, by descents in DFT", "imaginary_mode_cm-1": "424i", "enthalpy_over_the_free_reactants_at_298_K_kJ_mol": {"ωB97M-V": 111.1, "PW6B95-D3(BJ)": 99.6, "PBE0-D3(BJ)": 98.0, "r²SCAN-D4": 99.1, "CCSD(T)": 115.6, "range": "17.6 kJ/mol, 17% of their mean size", "signs": "agree"}, "of_which_zero_point_kJ_mol": 0.6, "entropy_at_298_K_J_mol_K": -130.1, "parting": ["Rh–H 1.83 Å, order 0.41", "H–I 2.16 Å, order 0.29"], "forming": ["Rh–I 3.79 Å, order 0.14", "H–H 0.90 Å, order 0.52"], "other_bonds_between_the_two": ["Rh–H 2.13 Å, order 0.18"], "charge_on_the_first_reactants_atoms_e": 0.5, "structure_Å": "Rh 0.00 0.00 0.00; C -1.15 -1.29 -0.96; O -1.80 -1.96 -1.59; C -0.04 1.13 -1.56; O -0.04 1.81 -2.47; C 1.15 -1.52 0.74; O 1.89 -2.30 1.08; C 1.08 1.31 0.93; O 1.69 2.08 1.49; H -1.26 0.27 1.30; I -1.73 -2.64 2.10; H -1.32 -0.59 1.56"}]}], "rates": {"°C": [100, 200, 300, 400], "log10_rate_constant_cm3_per_molecule_and_s": {"ωB97M-V": [-28.8, -25.3, -23.1, -21.5], "PW6B95-D3(BJ)": [-27.1, -24.1, -22.0, -20.6], "PBE0-D3(BJ)": [-26.9, -23.9, -21.9, -20.5], "r²SCAN-D4": [-27.1, -24.0, -22.0, -20.6], "CCSD(T)": [-29.4, -25.8, -23.5, -21.8], "range": [2.5, 1.9, 1.6, 1.3]}, "ωB97M-V_log10_chance_per_collision": [-19.1, -15.8, -13.6, -12.0], "ωB97M-V_limited_at_300_°C_by": "a saddle", "ωB97M-V_tunnelling_factor_at_the_highest_saddle": [1.1, 1.1, 1.1, 1.0]}, "run_times": ["search over shapes, conformers and spins, with the learned potential OrbMol-v2, 4 runs (2 to 10 atoms): 7 to 56 s each on 4 vCPUs (AMD EPYC, Intel Xeon).", "ωB97X-D3(BJ) relaxations and vibrations, and single points in four functionals, in PySCF, 2 runs (10 atoms): 770 to 1,467 s each on 8 vCPUs (AMD EPYC).", "ωB97X-D3(BJ) relaxations and vibrations, and single points in four functionals, in PySCF, 2 runs (2 atoms): 8 to 11 s each on 4 vCPUs (AMD EPYC).", "search for a reaction's path, with the learned potential OrbMol-v2, 2 runs (12 atoms): 288 to 422 s each on 16 vCPUs (AMD EPYC).", "ωB97X-D3(BJ) saddle search and vibrations, and single points in four functionals, in PySCF (12 atoms): 4,058 s on 8 vCPUs (AMD EPYC).", "CCSD(T) in a triple-zeta basis, and MP2 in that and a quadruple-zeta one, in PySCF, 2 runs (10 to 12 atoms): 2,329 to 4,626 s each on 32 vCPUs (AMD EPYC).", "CCSD(T) in a triple-zeta basis, and MP2 in that and a quadruple-zeta one, in PySCF (10 atoms): 1,965 s on 16 vCPUs (AMD EPYC).", "CCSD(T) in a triple-zeta basis, and MP2 in that and a quadruple-zeta one, in PySCF, 2 runs (2 atoms): 4 to 5 s each on 4 vCPUs (AMD EPYC)."]}